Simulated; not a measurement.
{"series": "Single impacts of Ar at 25 eV on amorphous Si₃N₄, along the normal, aimed at a point 0.1 Å from the middle of the widest gap between the top atoms", "what_changes": "the surface's ending or coverage, and with it the atoms at the aim", "about": "These values are gathered from the members' own records, and the series may have further members that aren't given here. A pair of members is compared in the methods that have both. The methods disagree on it if two put it in opposite orders, each by more than any stated margin, and it's otherwise too close to tell if one is within that margin. Signs are counted likewise. A percentage is null where the mean size is within the margin. Agreement between methods doesn't show that they're right.", "quantities": [{"quantity": "the share of its energy that the projectile takes away, in %", "methods_and_checks": ["Each value is from one trajectory of a neutral atom into a slab at rest, by Born–Oppenheimer dynamics in VASP in the functional that is named. It hasn't been checked against measurements. The periodic cells are small, which can change what leaves and the damage. Such cells were tested against much larger ones with Ar, on a learned potential. Where either cell lost an atom off its top, both lost as many in about 70%. The counts of broken bonds differed by 28% of their mean. Bonds are judged by distance."], "members": [{"member": "a rearranged form of amorphous Si₃N₄ with F and NH", "note": "In r²SCAN: The Ar is reflected, and keeps 2.10 eV (8.4% of its energy). Nothing else leaves within 301 fs. No bond is left broken or new. Its own record lists a doubt.", "r²SCAN": 8.4}, {"member": "a rearranged form of amorphous Si₃N₄ with NH₂ and NH", "note": "In r²SCAN: The Ar is reflected, and keeps 3.64 eV (14.6% of its energy). Nothing else leaves within 379 fs. No bond is left broken or new. Its own record lists a doubt.", "r²SCAN": 14.6}]}, {"quantity": "the projectile's greatest depth beneath the top layer of Si atoms, in Å", "methods_and_checks": ["Each value is from one trajectory of a neutral atom into a slab at rest, by Born–Oppenheimer dynamics in VASP in the functional that is named. It hasn't been checked against measurements. That layer's height is the one above which the slab at rest has about one such atom per 30 Å²."], "members": [{"member": "a rearranged form of amorphous Si₃N₄ with F and NH", "note": "Its highest Si, which is bonded to 3 N and 1 F, lies 0.5 Å above that layer, and its highest atom of any kind 2.0 Å. Its own record lists a doubt.", "r²SCAN": 1.22}, {"member": "a rearranged form of amorphous Si₃N₄ with NH₂ and NH", "note": "Its highest Si, which is bonded to 4 N, lies 1.3 Å above that layer, and its highest atom of any kind 3.6 Å. Its own record lists a doubt.", "r²SCAN": 0.74}]}, {"quantity": "the greatest kinetic energy of any of the slab's atoms, in eV", "methods_and_checks": ["Each value is from one trajectory of a neutral atom into a slab at rest, by Born–Oppenheimer dynamics in VASP in the functional that is named. It hasn't been checked against measurements."], "members": [{"member": "a rearranged form of amorphous Si₃N₄ with F and NH", "note": "Its own record lists a doubt.", "r²SCAN": 8.28}, {"member": "a rearranged form of amorphous Si₃N₄ with NH₂ and NH", "note": "Its own record lists a doubt.", "r²SCAN": 8.56}]}, {"quantity": "the potential energy at the step with the greatest force on the projectile, in eV", "methods_and_checks": ["Single points in VASP on structures from one r²SCAN trajectory for each member, counted from the slab at rest and the projectile far away. All the methods share those structures, and what an impact leaves is partly chance, so their agreement doesn't make a jump between members a trend. No such energy has been checked against a measurement."], "members": [{"member": "a rearranged form of amorphous Si₃N₄ with F and NH", "note": "Its own record lists a doubt.", "r²SCAN": 8.23, "r²SCAN+rVV10": 8.04, "PBEsol": 7.65, "RPBE": 8.6}, {"member": "a rearranged form of amorphous Si₃N₄ with NH₂ and NH", "note": "Its own record lists a doubt.", "r²SCAN": 9.3, "r²SCAN+rVV10": 9.12, "PBEsol": 8.7, "RPBE": 9.81, "HSE06": 9.32}], "agreement": {"margin": 0.2, "all methods": {"on_each_member's_sign": {"agree": 2, "disagree": 0}, "on_each_pair's_order": {"agree": 1, "disagree": 0}}, "r²SCAN+rVV10 against r²SCAN": {"on_each_member's_sign": {"agree": 2, "disagree": 0}, "on_each_pair's_order": {"agree": 1, "disagree": 0}, "mean_difference": -0.185, "mean_absolute_difference_as_percent_of_the_mean_size": 2.1, "mean_absolute_difference_in_changes_between_members_as_percent_of_their_mean_size": 0.9}, "PBEsol against r²SCAN": {"on_each_member's_sign": {"agree": 2, "disagree": 0}, "on_each_pair's_order": {"agree": 1, "disagree": 0}, "mean_difference": -0.59, "mean_absolute_difference_as_percent_of_the_mean_size": 6.7, "mean_absolute_difference_in_changes_between_members_as_percent_of_their_mean_size": 1.9}, "RPBE against r²SCAN": {"on_each_member's_sign": {"agree": 2, "disagree": 0}, "on_each_pair's_order": {"agree": 1, "disagree": 0}, "mean_difference": 0.44, "mean_absolute_difference_as_percent_of_the_mean_size": 5.0, "mean_absolute_difference_in_changes_between_members_as_percent_of_their_mean_size": 13.1}}}]}